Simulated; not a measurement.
{"formula": "Y2Ni4GeSb3", "space_group": "P-4m2", "property": "orbital make-up of the electronic states", "method": {"name": "r²SCAN, with Löwdin's projections of the states", "program": "our DFT code", "known_error": "In our tests on 61 crystals, our DFT code and VASP agreed within 0.05 eV on a centre and 1 point on a share nine times in ten, but another choice of orbitals often changes a share by 10 to 60% of itself, and typically moves a centre by 0.1 eV, or by 0.3 for an early metal's d and 0.7 for a metal's p."}, "notes": ["Our DFT code projects the states on free atoms' orbitals, made orthogonal by Löwdin's method, and our own script averages over energy, so counts and shares are approximate.", "A shell's centre is the mean energy of the middle 80% of its filled states, over all its element's atoms, and its marks are the means around their 10% and 90% points. Its count includes its share of the bonds, so a formally empty shell has one too.", "Energies are from the Fermi level, and states are counted down to −12 eV, or −17 for Y 4d, Ge 4s, Ge 4p, Sb 5s and Sb 5p. A shell may have gaps between its marks, so its centre is a mean and needn't be a level. Weight in a distant band can pull a mark far out, and the centre too.", "Densities of states are of both spins, and are converged to about 5%, except beside narrow peaks and in dips. Those at the Fermi level are averaged over about 0.1 eV, so beside a steep edge they take in its tail.", "The rest of the states lies in shells that aren't named, such as most elements' outer s, or in no orbital, as between the atoms. Most metals' empty p shells aren't projected on, so their neighbours' counts and shares take in part of that weight.", "The d shell of Y is wide enough to take in part of the neighbours' states, so its weight in the filled states and at the Fermi level can be too high.", "These states are calculated without spin–orbit coupling, which would split Sb 5p."], "values": {"filled_shells": {"Y 4d": {"electrons_per_atom": 2.2, "centre_eV": -2.78, "lower_mark_eV": null, "upper_mark_eV": -0.4}, "Ni 3d": {"electrons_per_atom": 9.0, "centre_eV": -2.12, "lower_mark_eV": -3.8, "upper_mark_eV": -0.9}, "Ge 4s": {"electrons_per_atom": 1.5, "centre_eV": -8.89, "lower_mark_eV": -11.9, "upper_mark_eV": -3.1}, "Ge 4p": {"electrons_per_atom": 3.0, "centre_eV": -3.86, "lower_mark_eV": null, "upper_mark_eV": -1.0}, "Sb 5s": {"electrons_per_atom": 1.5, "centre_eV": -10.49, "lower_mark_eV": -11.9, "upper_mark_eV": -6.1}, "Sb 5p": {"electrons_per_atom": 3.7, "centre_eV": -4.15, "lower_mark_eV": -6.3, "upper_mark_eV": -1.4}}, "states_at_the_fermi_level_per_eV_per_atom": 0.45, "mean_states_per_eV_per_atom_in_ranges_from_the_fermi_level": {"−1.5 to 0 eV": 0.75, "−0.3 to 0 eV": 0.49, "0 to 0.3 eV": 0.41, "0 to 1.5 eV": 0.31}, "shares_at_the_fermi_level_percent": {"Ni 3d": 45, "Y 4d": 19, "Sb 5p": 18, "Ge 4p": 5, "Sb 5s": 3, "Ge 4s": 3, "the rest": 6}, "states_at_the_fermi_level_per_eV_per_atom_of_its_element": {"Y 4d": 0.44, "Ni 3d": 0.51, "Ge 4s": 0.13, "Ge 4p": 0.24, "Sb 5s": 0.044, "Sb 5p": 0.27}}, "structure": {"cell": {"a": 4.279, "c": 9.962}, "sites": [["Y", "2g", 0, 0.5, 0.2501], ["Ni", "1a", 0, 0, 0], ["Ni", "1b", 0.5, 0.5, 0], ["Ni", "2g", 0, 0.5, 0.6205], ["Ge", "1c", 0.5, 0.5, 0.5], ["Sb", "1d", 0, 0, 0.5], ["Sb", "2g", 0, 0.5, 0.8674]], "relaxed_in": "r²SCAN", "starting_structure": "a guess, made by putting other elements into a known structure and scaling its cell"}, "ground_state": {"method": "r²SCAN", "program": "our DFT code", "energy_above_hull_meV_per_atom": 63, "magnetic_order": "none"}, "notes_on_the_results": {"notes": ["Part of Y 4d lies far down, among the s bands, which pull its lower mark down to −8.3 eV, so that isn't given as a value.", "Part of Ge 4p lies far down, among the s bands, which pull its lower mark down to −8.0 eV, so that isn't given as a value.", "Within 1.5 eV of the Fermi level the density of states, per eV and atom and averaged over about 0.1 eV, is highest (1.73) at the lower end of that range. Within 1.5 eV of the Fermi level it is lowest (0.24) at +1.35 eV."]}, "run_times": {"this_property": ["Our DFT code, r²SCAN single point with density of states (10 atoms, 256 k-points, 1,575-point k-mesh for the density of states): 36 s on 16 vCPUs (AMD EPYC)."]}}